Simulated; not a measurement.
{"formula": "Sc12Pt6In", "space_group": "Im-3", "property": "magnetic ground state among collinear orders", "method": {"name": "r²SCAN", "program": "dft", "known_error": "On metals with no moment on V to Ni or in an f shell in our tests, it told rightly whether a magnet has a net moment or is an antiferromagnet in 4 of 7, gave moments to 7 of 18 that have no magnetic order, and made weak magnets' moments several times too large. Its competing phases and elements may have used any of our builds. Put on one zero, their energies agreed within 0.13 meV per atom in nine of ten, but about one magnetic run in fifty ended in another state."}, "notes": ["The moments are spins alone, and a site's is that within a sphere whose radius is about 0.4 of its atom's shortest bond.", "The values with spin–orbit coupling rest on a further run, with no atom moved and the spins started along c. All the others leave it out."], "caution": "Some of these results are doubtful; see the notes after them.", "structure": {"cell": {"a": 9.312}, "sites": [["Sc", "24g", 0, 0.1802, 0.2935], ["Pt", "12e", 0.1452, 0, 0.5], ["In", "2a", 0, 0, 0]], "relaxed_in": "r²SCAN", "starting_structure": "a guess, made by putting other elements into a known structure and scaling its cell"}, "values": {"magnetic_order": "ferromagnetic", "kind_of_order_is_decided_in_this_method": false, "net_moment_μB_per_formula_unit": 1.37, "magnetisation_T": 0.04, "site_moments_μB": {"Sc": 0.05}, "spin_polarisation_at_fermi_level_percent": -37, "with_spin_orbit": {"net_spin_moment_μB_per_formula_unit": 1.33}, "without_it_on_the_same_k_points": {"net_spin_moment_μB_per_formula_unit": 1.33}, "list_of_orders": [{"order": "parallel spins", "energy_meV_per_magnetic_atom": 0}, {"order": "no moments", "energy_meV_per_magnetic_atom": 1.8}]}, "ground_state": {"method": "r²SCAN", "program": "dft", "energy_above_hull_meV_per_atom": 139}, "notes_on_the_results": {"notes": ["By their coarse meshes of k-points, the list's energies can be several meV off.", "The polarisation is averaged over about 0.1 eV, and is negative since it favours the minority spin.", "The magnetic order is undecided, since the lowest states are too close to rank with confidence. One of them has no moments, and the values are for another. DFT often gives a metal weak moments that the real one lacks, so this one's may not be real.", "This is the lowest state found from seven collinear starts. The list's distances and energies, per Sc, are from rougher runs with fewer k-points, on the structure relaxed from parallel spins. With the full k-points, and relaxed only where that promised a gain, the best other state lies 1.9 meV per Sc higher."]}}